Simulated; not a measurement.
{"series": "Adsorption of the methylsilanes on TiN(111), with a full layer of O in the places of the next N", "what_changes": "the number of methyl groups", "about": "These values are gathered from the members' own records, and the series may have further members that aren't given here. A pair of members is compared in the methods that have both. The methods disagree on it if two put it in opposite orders, each by more than any stated margin, and it's otherwise too close to tell if one is within that margin. Signs are counted likewise. A percentage is null where the mean size is within the margin. Agreement between methods doesn't show that they're right.", "quantities": [{"quantity": "adsorption energy, in eV", "methods_and_checks": ["Plane-wave PAW DFT, with one adsorbate in a periodic slab's cell. A learned potential proposed the poses, r²SCAN+rVV10 relaxed the best, and the other functionals took its lowest structure, which they relaxed again on metals and left as it was elsewhere, so another form may be lower in them. Each value is for the lowest structure found in which the adsorbate stays whole, counted from the clean slab and the free adsorbate, and is negative for binding. A member that reacted in every start, or in effect in its lowest structure, is missing. Reactions weren't searched for and no barrier was calculated, so a member with no remark on a lower product may be only metastable too. Members can also differ in their cell, as each one's coverage shows, and unlike surfaces in their slab's thickness and in how fully they're ended."], "members": [{"member": "SiH4", "note": "1.1 per nm²; no bond to the surface; its class is unchecked against measurements", "r²SCAN+rVV10": -0.21, "rev-vdW-DF2": -0.19, "vdW-DF2": -0.21}, {"member": "SiHMe3", "note": "1.1 per nm²; no bond to the surface; its class is unchecked against measurements", "r²SCAN+rVV10": -0.35, "rev-vdW-DF2": -0.31, "vdW-DF2": -0.35}, {"member": "SiMe4", "note": "1.1 per nm²; no bond to the surface; its class is unchecked against measurements", "r²SCAN+rVV10": -0.37, "rev-vdW-DF2": -0.32, "vdW-DF2": -0.36}], "agreement": {"margin": 0.05, "all methods": {"on_each_member's_sign": {"agree": 3, "disagree": 0}, "on_each_pair's_order": {"agree": 2, "disagree": 0, "too_close_to_tell": 1}}, "rev-vdW-DF2 against r²SCAN+rVV10": {"on_each_member's_sign": {"agree": 3, "disagree": 0}, "on_each_pair's_order": {"agree": 2, "disagree": 0, "too_close_to_tell": 1}, "mean_difference": 0.0367, "mean_absolute_difference_as_percent_of_the_mean_size": 11.8, "mean_absolute_difference_in_changes_between_members_as_percent_of_their_mean_size": 18.8}, "vdW-DF2 against r²SCAN+rVV10": {"on_each_member's_sign": {"agree": 3, "disagree": 0}, "on_each_pair's_order": {"agree": 2, "disagree": 0, "too_close_to_tell": 1}, "mean_difference": 0.00333, "mean_absolute_difference_as_percent_of_the_mean_size": 1.1, "mean_absolute_difference_in_changes_between_members_as_percent_of_their_mean_size": 6.3}}}]}